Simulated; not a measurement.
{"subject": "Segregation of Sn to the Σ5 (310)[001] symmetric tilt boundary of Rh (fcc)", "series": ["Guests at the Σ5 (310)[001] symmetric tilt boundary of Rh (fcc), in which the guest changes", "Sn at the grain boundaries of Rh (fcc), in which the boundary changes", "Sn at the Σ5 (310)[001] symmetric tilt boundary of fcc metals, in which the host changes"], "method": "Plane-wave PAW r²SCAN, at a cutoff of 450 eV, with no spin–orbit coupling, zero-point energy or entropy. The periodic cell has 152 sites and one guest for every 0.91 nm² of the boundary, 9.7 Å from its images. Its size is fixed, and its second boundary, whose atoms are held, is 11.8 Å away. The learned potential PET-MAD proposed forms at the boundary from 21 starts. r²SCAN relaxed 6 of those forms, mostly the likeliest to be lowest. The perfect crystal, in a cell of 108 sites, was searched likewise. The starts had the guest both on sites and in holes, and an atom that it replaces goes to the perfect crystal. A guest beside a vacancy wasn't tried, and a large one may lie lower there. Relaxations ran to 0.015 eV/Å, looser than the program's default, on 4 k-points with a Gaussian smearing of 0.25 eV. Each energy is a single point on 28 k-points, at a smearing of 0.15 eV, with a search for lower electronic states, extrapolated to no smearing. In those the program solves a few k-points and interpolates to the rest, which isn't its default, and the search's trials take a coarser mesh. The other cells' meshes are about as dense. The other methods are such single points on r²SCAN's lowest structures, scaled to their own volume of Rh: PBEsol (360 eV, lengths × 0.9943) and RPBE (360 eV, lengths × 1.0142). Neighbours are an element's atoms up to 1.25 times as far as its nearest. A segregation energy is a form's energy less that of the guest's lowest form in the perfect crystal, so a negative one means that the boundary binds it. Whether the guest would dissolve or precipitate isn't tested.", "known_errors": "In our tests on 14 cases in metals, twice the area moved the lowest segregation energy by 0.04 eV on average (6% of the mean size, and at most 0.20 eV), and the change in the work of separation by 0.05 eV on average (5% of the mean size, and at most 0.39 eV). Harder searches on other potentials found a form over 0.05 eV lower, in the bulk or at the boundary, in none of 40 random cases, and on the faces in 1 of 40.", "lab_check": "This sort missed its lab check, of segregation energies in metals. Differences between guests' enthalpies in one metal were off by 0.43 eV, or 139% of their measured size. The median of three of our higher-energy boundaries stood for a polycrystal. Ours is the lowest site's energy at 0 K, while a measurement is made hot, and averages over many sites.", "clean_boundary": {"method": "r²SCAN", "crystal": "fcc", "sigma": 5, "disorientation_deg": 36.87, "energy_J_m2": 1.458, "excess_volume_A": 0.35, "work_of_separation_J_m2": 4.14, "roomiest_hole_radius_A": 2.08, "roomiest_hole_radius_in_the_bulk_A": 1.9, "repeat_in_coincidence_cells": 1, "found_by": "A search of 3,467 trials on interatomic potentials, ranked by the learned PET-MAD, varied the grains' slide, the boundary's number of atoms and its repeat, at the crystal's composition. r²SCAN relaxed the lowest candidates, and this is the lowest of those that ended soundly, or the simplest that ties with it."}, "in_the_perfect_crystal": [{"form": "in place of Rh", "r²SCAN": {"site_without_the_guest": {"neighbours": "12 Rh at a mean 2.69 Å", "Voronoi_volume_A3": 13.7}, "guest_to_neighbours_A": {"Rh": [2.73, 2.73, 2.73, 2.73, 2.73, 2.73, 2.73, 2.73, 2.73, 2.73, 2.73, 2.73]}, "guest_Voronoi_volume_A3": 14.4, "largest_move_of_the_host_A": 0.04, "guest_Bader_charge_e": 0.91}}], "at_the_boundary": [{"form": "in place of Rh, 1.0 Å from the plane (the roomiest site)", "such_places_per_nm2": 8.76, "r²SCAN": {"site_without_the_guest": {"neighbours": "11 Rh at a mean 2.78 Å", "Voronoi_volume_A3": 16.0}, "guest_to_neighbours_A": {"Rh": [2.7, 2.7, 2.73, 2.73, 2.84, 2.86, 2.86, 2.86, 2.87, 2.93, 3.17]}, "guest_Voronoi_volume_A3": 16.9, "largest_move_of_the_host_A": 0.09, "guest_Bader_charge_e": 0.85, "segregation_energy_eV": -0.52}}, {"form": "in place of Rh, 0.6 Å from the plane", "such_places_per_nm2": 8.76, "r²SCAN": {"site_without_the_guest": {"neighbours": "9 Rh at a mean 2.63 Å", "Voronoi_volume_A3": 14.4}, "guest_to_neighbours_A": {"Rh": [2.51, 2.65, 2.66, 2.68, 2.69, 2.76, 2.77, 2.79, 2.79]}, "guest_Voronoi_volume_A3": 15.5, "largest_move_of_the_host_A": 0.08, "guest_Bader_charge_e": 0.76, "segregation_energy_eV": -0.4}}, {"form": "in place of Rh, 1.8 Å from the plane", "such_places_per_nm2": 8.76, "r²SCAN": {"site_without_the_guest": {"neighbours": "10 Rh at a mean 2.64 Å", "Voronoi_volume_A3": 14.3}, "guest_to_neighbours_A": {"Rh": [2.5, 2.63, 2.67, 2.67, 2.69, 2.7, 2.73, 2.73, 2.81, 2.82]}, "guest_Voronoi_volume_A3": 15.2, "largest_move_of_the_host_A": 0.12, "guest_Bader_charge_e": 0.87, "segregation_energy_eV": -0.24}}, {"form": "in place of Rh, 2.3 Å from the plane", "such_places_per_nm2": 8.76, "r²SCAN": {"site_without_the_guest": {"neighbours": "11 Rh at a mean 2.67 Å", "Voronoi_volume_A3": 14.2}, "guest_to_neighbours_A": {"Rh": [2.62, 2.62, 2.71, 2.71, 2.73, 2.73, 2.76, 2.8, 2.81, 2.81, 2.81, 3.26]}, "guest_Voronoi_volume_A3": 15.2, "largest_move_of_the_host_A": 0.11, "guest_Bader_charge_e": 0.9, "segregation_energy_eV": -0.18}}, {"form": "in place of Rh, 3.5 Å from the plane (the tightest site)", "such_places_per_nm2": 8.76, "r²SCAN": {"site_without_the_guest": {"neighbours": "12 Rh at a mean 2.68 Å", "Voronoi_volume_A3": 13.7}, "guest_to_neighbours_A": {"Rh": [2.67, 2.67, 2.71, 2.71, 2.73, 2.74, 2.76, 2.76, 2.76, 2.76, 2.79, 2.8]}, "guest_Voronoi_volume_A3": 14.5, "largest_move_of_the_host_A": 0.12, "guest_Bader_charge_e": 0.93, "segregation_energy_eV": -0.09}}, {"form": "in place of Rh, 2.9 Å from the plane", "such_places_per_nm2": 8.76, "r²SCAN": {"site_without_the_guest": {"neighbours": "12 Rh at a mean 2.69 Å", "Voronoi_volume_A3": 13.8}, "guest_to_neighbours_A": {"Rh": [2.67, 2.69, 2.72, 2.72, 2.73, 2.74, 2.75, 2.75, 2.75, 2.75, 2.81, 2.82]}, "guest_Voronoi_volume_A3": 14.6, "largest_move_of_the_host_A": 0.11, "guest_Bader_charge_e": 0.89, "segregation_energy_eV": -0.02}}], "lowest_form": {"segregation_energy_eV": {"r²SCAN": -0.52, "PBEsol": -0.64, "RPBE": -0.53}, "agreement": "The methods agree on the sign. In r²SCAN, PBEsol and RPBE the boundary binds the guest. They span 0.12 eV, or 19% of the largest."}, "cohesion": {"method": "The cell is parted at the weakest cut that was found for the clean boundary (others may be as weak) by 13 Å of vacuum, with a dipole correction, and relaxed. The change in the work of separation is the guest's energy on the faces less that in its lowest form at the boundary (Rice and Wang's measure), so a positive one strengthens it and a negative one embrittles it. This is ideal brittle parting, with no plasticity, and it matters only as far as the guest gathers there. r²SCAN relaxed 3 of the potential's forms on the faces.", "lab_check": "This sort passed its lab check, of the sign of a guest's effect on cohesion in metals. Most of those measurements are loose, and the size of the change is unchecked.", "with_the_guest_in_its_lowest_form_on_or_just_under_either_face": {"form": "added, 0.8 Å beyond the outermost plane of a face", "r²SCAN": {"guest_to_neighbours_A": {"Rh": [2.72, 2.74, 2.74, 2.76, 2.76, 2.76]}, "largest_move_of_the_host_A": 0.08, "guest_Bader_charge_e": 0.49, "change_in_work_function_eV": -0.01, "segregation_energy_eV": -1.84}, "change_in_work_of_separation_eV_per_guest": {"r²SCAN": -1.31, "PBEsol": -1.34, "RPBE": -1.13}, "at_this_coverage": {"r²SCAN": {"J_m2": -0.23, "percent_of_the_clean_work": -5.5}}, "agreement": "The methods agree on the sign. In r²SCAN, PBEsol and RPBE it lowers the work of separation of the boundary. They span 0.21 eV, or 16% of the largest."}, "with_the_guest_left_where_that_cut_finds_it": {"form": "in place of Rh, 0.2 Å beneath the outermost plane of a face", "r²SCAN": {"site_without_the_guest": {"neighbours": "8 Rh at a mean 2.65 Å"}, "guest_off_that_site_A": 0.41, "guest_to_neighbours_A": {"Rh": [2.71, 2.71, 2.73, 2.74, 2.89, 2.9, 2.9, 2.96]}, "largest_move_of_the_host_A": 0.06, "guest_Bader_charge_e": 0.6, "change_in_work_function_eV": -0.08, "segregation_energy_eV": -1.4}, "change_in_work_of_separation_eV_per_guest": {"r²SCAN": -0.88, "PBEsol": -0.88, "RPBE": -0.74}, "at_this_coverage": {"r²SCAN": {"J_m2": -0.15, "percent_of_the_clean_work": -3.7}}, "agreement": "The methods agree on the sign. In r²SCAN, PBEsol and RPBE it lowers the work of this parting, which isn't the easiest. They span 0.14 eV, or 16% of the largest."}}, "structure": {"about": "The lowest form at the boundary, relaxed in r²SCAN, in Å, from the guest outwards. The boundary is normal to z.", "cell": [[7.601, 6.009, 0.0], [-7.601, 6.009, 0.0], [0.0, 0.0, 23.541]], "atoms": "Sn 0.00 0.00 0.00; Rh -1.95 1.22 1.42; Rh 1.95 1.21 1.42; Rh -1.94 -1.91 0.25; Rh 1.94 -1.90 0.25; Rh 0.00 -2.42 -1.48; Rh -1.94 1.85 -0.96; Rh 1.95 1.86 -0.97; Rh 1.91 -0.58 -2.05; Rh -1.91 -0.58 -2.06; Rh 0.00 1.25 -2.65; Rh 0.00 0.69 3.10; Rh -1.90 -1.13 2.60; Rh 1.91 -1.13 2.60; Rh 0.00 -2.92 1.84; Rh 0.00 3.11 1.83; Rh -3.80 0.05 -0.18; Rh 3.81 0.05 -0.18; Rh 0.00 3.64 -1.44; Rh 0.00 -1.15 -3.87; Rh -1.91 4.16 0.24; Rh 1.92 4.16 0.24; Rh 0.00 -1.72 4.31; Rh -1.89 -4.19 -0.97; Rh 1.90 -4.19 -0.97; Rh -3.79 -2.36 -1.48; Rh 3.80 -2.35 -1.48; Rh -3.81 1.25 -2.68; Rh 3.81 1.24 -2.68; Rh -1.90 -2.96 -3.30; Rh 1.90 -2.96 -3.30; Rh -1.90 2.48 3.70; Rh 1.90 2.48 3.70; Rh -1.89 0.64 -4.45; Rh 1.90 0.64 -4.45; Rh -1.89 3.05 -3.30; Rh 1.89 3.05 -3.31; Rh -3.81 0.68 3.12; Rh 3.81 0.68 3.12; Rh -3.79 -2.90 1.87; Rh 3.79 -2.90 1.87; Rh -1.89 0.09 4.94; Rh 1.90 0.09 4.94; Rh -1.89 -3.53 3.69; Rh 1.90 -3.53 3.69; Rh 0.00 -4.79 -2.68; Rh -3.80 -1.16 -3.88; Rh 3.81 -1.16 -3.88; Rh 0.00 2.45 -5.08; Rh 0.00 1.88 5.52; Rh 0.00 -5.96 -0.16; Rh -5.69 1.19 1.40; Rh 5.70 1.19 1.40; Rh -3.80 -1.72 4.32; Rh 3.80 -1.72 4.32; Rh -5.70 -0.58 -2.04; Rh 0.00 4.29 4.31; Rh 5.70 -0.58 -2.04; Rh 0.00 -5.33 3.09; Rh 0.00 -3.57 -5.07; Rh 0.00 4.85 -3.87; Rh -1.90 -1.75 -5.69; Rh 1.90 -1.75 -5.69; Rh 0.00 0.04 -6.27; Rh -5.70 -1.12 2.59; Rh 5.70 -1.12 2.59; Rh 0.00 -0.53 6.72; Rh -3.79 2.44 -5.07; Rh 3.80 2.44 -5.07; Rh -1.90 -2.34 6.09; Rh 1.90 -2.34 6.09; Rh 0.00 -4.13 5.52; Rh -3.80 1.88 5.52; Rh 3.80 1.88 5.52; Rh -5.70 0.63 -4.46; Rh 5.70 0.63 -4.46; Rh -3.79 0.04 -6.27; Rh 3.80 0.04 -6.27; Rh -1.90 1.84 -6.85; Rh 1.90 1.84 -6.85; Rh -1.90 4.26 -5.70; Rh 1.91 4.26 -5.70; Rh -1.90 3.67 6.10; Rh 1.90 3.67 6.10; Rh -5.70 0.08 4.94; Rh 5.71 0.08 4.94; Rh -1.90 1.28 7.34; Rh 1.90 1.28 7.34; Rh -3.80 -0.53 6.72; Rh 3.80 -0.53 6.72; Rh 0.00 -2.37 -7.47; Rh -1.90 -4.17 -6.85; Rh 1.91 -4.17 -6.84; Rh 0.00 3.64 -7.47; Rh -1.89 -0.55 -8.10; Rh 1.91 -0.55 -8.10; Rh 0.00 -2.95 7.91; Rh 0.00 3.07 7.92; Rh 0.00 -5.97 -6.27; Rh 0.00 5.48 6.72; Rh -3.80 -2.37 -7.47; Rh 3.80 -2.37 -7.47; Rh -1.90 -1.15 8.49; Rh 1.90 -1.15 8.49; Rh 0.01 1.25 -8.69; Rh 0.00 0.65 9.12; Rh -3.80 -2.94 7.91; Rh 3.80 -2.94 7.91; Rh -5.70 1.27 7.34; Rh 5.70 1.28 7.34; Rh -3.80 1.25 -8.69; Rh 3.81 1.25 -8.69; Rh -1.90 -2.95 -9.18; Rh 1.91 -2.95 -9.18; Rh -1.90 3.06 -9.18; Rh 1.91 3.06 -9.18; Rh -3.80 0.65 9.12; Rh 3.80 0.65 9.12; Rh 0.01 -4.76 -8.69; Rh -5.69 -0.55 -8.10; Rh 5.71 -0.55 -8.10; Rh 0.00 -1.16 -9.96; Rh -1.90 2.47 9.74; Rh 1.91 2.47 9.74; Rh -5.70 -1.15 8.49; Rh 5.70 -1.15 8.49; Rh 0.00 -1.75 10.33; Rh -1.90 -3.54 9.74; Rh 1.91 -3.54 9.74; Rh -1.90 0.74 -10.36; Rh 1.91 0.74 -10.36; Rh 0.00 -5.36 9.12; Rh -3.80 -1.16 -9.96; Rh 3.81 -1.16 -9.96; Rh -1.90 0.05 10.83; Rh 1.91 0.05 10.83; Rh 0.01 4.85 -9.96; Rh -3.80 -1.75 10.33; Rh 3.80 -1.75 10.33; Rh 0.00 4.26 10.33; Rh 0.00 1.84 11.60; Rh -5.70 0.74 -10.36; Rh 5.71 0.74 -10.36; Rh -1.90 -2.26 -11.53; Rh 1.91 -2.26 -11.53; Rh -5.70 0.05 10.83; Rh 5.71 0.05 10.83; Rh -1.90 3.75 -11.53; Rh 1.91 3.75 -11.53; Rh 0.01 -4.17 11.60; Rh -3.80 1.84 11.60; Rh 3.81 1.84 11.60"}, "run_times": ["relaxations with the learned potential PET-MAD, which propose the guest's sites, 3 runs (108 to 152 atoms): 76 to 338 s each on 16 vCPUs (AMD EPYC).", "r²SCAN relaxation, 12 runs (108 to 152 atoms): 100 to 709 s each on 8 vCPUs (AMD EPYC, Intel Xeon).", "r²SCAN single point, with a search for lower electronic states, in the DFT code, 3 runs (108 to 152 atoms): 31 to 50 s each on one H200.", "PBEsol stresses of the perfect crystal, for its lattice, in the DFT code (1 atoms): 6 s on 16 vCPUs (AMD EPYC).", "PBEsol single point, with a search for lower electronic states, in the DFT code, 2 runs (108 atoms): 144 to 252 s each on 8 vCPUs (AMD EPYC).", "RPBE stresses of the perfect crystal, for its lattice, in the DFT code (1 atoms): 5 s on 16 vCPUs (AMD EPYC).", "RPBE single point, with a search for lower electronic states, in the DFT code, 2 runs (108 atoms): 247 to 410 s each on 8 vCPUs (AMD EPYC).", "r²SCAN single point, with a search for lower electronic states, in the DFT code, 8 runs (152 to 153 atoms): 1,217 to 7,850 s each on 16 vCPUs (AMD EPYC, AMD EPYC 9755, Intel Xeon).", "PBEsol single point, with a search for lower electronic states, in the DFT code, 2 runs (152 atoms): 404 to 541 s each on 16 vCPUs (AMD EPYC).", "RPBE single point, with a search for lower electronic states, in the DFT code, 2 runs (152 atoms): 365 to 642 s each on 16 vCPUs (AMD EPYC, Intel Xeon).", "r²SCAN relaxation, 5 runs (152 to 153 atoms): 291 to 786 s each on 16 vCPUs (AMD EPYC).", "r²SCAN single point, with a search for lower electronic states, in the DFT code, in which at least one calculation stopped for want of memory, 2 runs (152 atoms): 3,960 to 7,075 s each on 16 vCPUs (Intel Xeon).", "r²SCAN single point, with a search for lower electronic states, in the DFT code, 2 runs (152 atoms): 3,805 to 5,064 s each on 32 vCPUs (AMD EPYC).", "PBEsol single point, with a search for lower electronic states, in the DFT code, 2 runs (152 to 153 atoms): 31 to 33 s each on one H100.", "PBEsol single point, with a search for lower electronic states, in the DFT code (152 atoms): 39 s on one H200.", "RPBE single point, with a search for lower electronic states, in the DFT code, 2 runs (152 to 153 atoms): 35 to 39 s each on one H100.", "RPBE single point, with a search for lower electronic states, in the DFT code (152 atoms): 33 s on one H200."]}